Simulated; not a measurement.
{"formula": "SrAs2", "space_group": "P2_1/c", "property": "band gap", "method": {"name": "HSE06, without phonons or spin–orbit coupling, but for the values that name the coupling", "program": "dft", "known_error": "In our tests on 150 semiconductors to which it gave 1 to 4 eV, HSE06 missed the measured gap by 0.3 eV on average, and was up to about 1 eV too narrow in ionic ones."}, "notes": ["HSE06's band edges were sought on its k-mesh, at points where the ground state's bands lie at or near their edges, and where its own levels pointed to a narrower gap. So a place that symmetry doesn't fix is usually taken from those bands, and is only rough.", "Coordinates of k are in the reciprocal axes of the conventional cell."], "caution": "The crystal's structure or ground state is in some doubt; see the notes after the results.", "structure": {"cell": {"a": 6.44, "b": 12.361, "c": 7.833, "beta": 128.28}, "sites": [["Sr", "2a", 0, 0, 0], ["Sr", "4e", 0.3022, 0.1738, 0.6042], ["As", "4e", 0.1348, 0.6903, 0.8143], ["As", "4e", 0.2932, 0.625, 0.3669], ["As", "4e", 0.4383, 0.5894, 0.145]], "relaxed_in": "r²SCAN+rVV10", "starting_structure": "a guess, made by putting other elements into another crystal's structure, and relaxing or resizing it with learned potentials"}, "values": {"band_gap_eV": 1.08, "gap_type": "indirect", "valence_top_at": "near k = (0.44, 0, −0.1)", "conduction_bottom_at": "Γ", "least_direct_gap_eV": 1.4, "least_direct_gap_at": "near k = (0.53, 0, −0.12)", "band_gap_with_spin_orbit_eV": 1.07}, "ground_state": {"method": "r²SCAN+rVV10", "program": "dft", "energy_above_hull_meV_per_atom": 31, "band_gap_eV": 0.74, "magnetic_order": "none"}, "notes_on_the_results": {"notes": ["The gap with spin–orbit coupling is HSE06's, less the 0.01 eV that the coupling takes from the gap in r²SCAN on this structure.", "The remaining notes are on the crystal's structure and ground state.", "Another structure of this formula, one built by analogy with a form of SrSb₂, in space group P2_1/m, lies 5 meV per atom below the crystal."]}, "run_times": {"this_property": ["HSE06 single point with band energies (18 atoms, 40 k-points, bands at 8 k-points): 27 s on 32 vCPUs (AMD EPYC).", "r²SCAN single point (18 atoms, 18 k-points): 14 s on 4 vCPUs (Intel Xeon).", "r²SCAN single point (18 atoms, 84 k-points): 13 s on 16 vCPUs (AMD EPYC).", "r²SCAN single point with band energies, 3 runs (18 atoms, 48 k-points): from 6 s (bands at 10 k-points) to 19 s (bands at 123 k-points) on 16 vCPUs (AMD EPYC), summing to 43 s.", "r²SCAN+SOC single point with band energies (18 atoms, 40 k-points, with a search for the band edges over many further k-points): 30 s on 16 vCPUs (AMD EPYC).", "Together these used 38 vCPU-minutes.", "Of these, the runs added for a study of the band edges with spin–orbit coupling (methods run: r²SCAN, r²SCAN+SOC) used 24 vCPU-minutes.", "A calculation may also rest on runs that weren't added for it."]}}